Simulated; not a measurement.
{"reaction": "RuCp2 + Si(CH3)(OSiH3)3 → Ru(CH3)Cp + Si(OSiH3)3(cyclo[CHCHCHCHCH])", "site": "Si(CH3)(OSiH3)3 stands for a methyl. The surface is a low-k SiOCH.", "what": "Exchange. It breaks Ru–C and Si–C, and makes Ru–C and Si–C.", "abbreviations": {"Cp": "cyclopentadienyl, C5H5"}, "about": "In area-selective deposition, unwanted growth often starts at a few sites or flaws of the surface that should stay bare. This is one first reaction at such a site, of a precursor, a fragment of one, an inhibitor, a co-reactant or a by-product. The second reactant is a small molecule that stands for one site of a surface, and its other groups only cap the bonds that would go on into the solid. It's free in the gas, so it lacks the solid's stiffness, crowding and neighbouring sites, and a cap that bends round and binds can set a value or a trend. Each molecule is taken as a monomer, though some dimerise, as many of Al's do. The entropies and rates are those of two free molecules, so they don't give a chance of sticking to a surface. The reaction was listed by rule, so the same pair may react faster in another way, and its molecules may never have been made. A complex may be held by a cap, and needn't be the lowest. Formulas show which atoms were joined at the start, and no multiple bonds.", "method": {"program": "PySCF 2.15.1, in Gaussian basis sets with density fitting. Elements beyond Kr have scalar-relativistic core potentials, and lighter ones no relativity.", "search": "The learned potential OrbMol-v2 searched each molecule's shapes, conformers and spins. It sought the path from random guesses with the bonds half made, and by drawing the free molecules together, and followed each saddle down on both sides. Isomers of one complex are taken to interconvert freely.", "structures": "The lowest few forms of each molecule and the lowest path's saddles were relaxed in ωB97X-D3(BJ), in def2-TZVP with def2-SVP on C and H. So were that path's intermediates, and the reactants' complex and the deepest one where the potential binds them by over 34 kJ/mol, in one whole spin. That functional also gave the harmonic vibrations (by finite differences), the dipoles, the Mayer bond orders and the Hirshfeld charges, whose free atoms are spherical, spin-restricted Hartree–Fock ones.", "energies": "Single points on those structures in def2-TZVPD, with no counterpoise correction. ωB97M-V is the main method, and each molecule has the spin that is lowest in it. Open shells are unrestricted, and so is a singlet saddle, pair's complex or molecule with a partly filled d shell, where ωB97X-D3(BJ) finds that lower. Those states were tested for stability only in that functional, from which the others start. The d⁰ molecules of Cr, Ru and Os were tested too, unless a doubt says otherwise, but are taken as open shells only where all four functionals prefer that by 8 kJ/mol or more, since exact exchange favours it. Other singlet molecules are restricted and untested. r²SCAN has no exact exchange, and usually puts barriers too low. Spin–orbit coupling is left out, but for the levels of free O, OH and halogen atoms, which are from separate first-order PBE0 runs in our DFT code.", "thermal_terms": "Ideal gases at 1 bar, of rigid rotors with unscaled harmonic vibrations, each in one conformer. The entropy of modes under about 100 cm⁻¹ is damped by Grimme's formula. All the methods share these terms.", "rates": "Transition-state theory from the free reactants over each saddle, with Eckart's tunnelling. That is in series with their meeting, as hard spheres 5 Å across, and with the products' parting, by detailed balance with such a meeting (or for a single product, with its falling apart at kT/h). They're forward rates, in the limit of high pressure, with any complex in a steady state. An error of 10 kJ/mol changes one eightfold at 300 °C. The shared entropies' error can be tenfold too, and isn't in the spread."}, "known_errors": ["Against measurements on small molecules, ωB97M-V missed three of our five marks. Its reaction enthalpies are off by 7 kJ/mol on average (8%) in 27 cases with no transition metal, which passed, and by 20 (24%) in 14 with one, which missed. Its 16 rates of abstraction are off threefold on average, which passed. Its 12 other rates are off twentyfold, and their changes between like cases by 106%, which missed. The worst are its only two of transition metals: Ti(NMe2)4 with NH3 is ten million times too slow, for no known reason, and Fe(CO)4 with H2, which changes spin, 20,000 times too fast. Its 20 activation energies are off by 7 kJ/mol (42%), which missed. In that order CCSD(T), which lacks that Ti case, is off by 6%, 16%, elevenfold, eightfold and 21%. Four more cases have no calculated rate. Nearly all the rates are of silanes and germanes, and none is of Mo, W, Ru, Rh or Ir, nor of an exchange between centres, a silylation, an addition to an oxo or a transfer of O.", "In 47 random cases with a rate, most of them small, a separate search from other random starts gave one over ten times higher in 1 (2%), by 300,000 times, and over ten times lower in 2.", "DFT refines only the potential's lowest saddle for a stage, unless that fails. ", "No site's model was checked against a measurement on a surface. So a small difference between two sites may be chance."], "molecules": {"RuCp2": {"spin": "singlet", "reacting_bonds": ["Ru–C 2.17 Å, order 0.49; summed over that group's 5 donor atoms, 2.44"], "charges_e": ["Ru +0.30"], "dipole_D": 0.0, "symmetry_number": 10}, "Si(CH3)(OSiH3)3": {"spin": "singlet", "reacting_bonds": ["Si–C 1.84 Å, order 1.22"], "charges_e": ["Si +0.57"], "dipole_D": 0.15, "symmetry_number": 3}, "Ru(CH3)Cp": {"spin": "singlet", "reacting_bonds": ["Ru–C 2.05 Å, order 0.94"], "charges_e": ["Ru +0.37"], "dipole_D": 1.45, "symmetry_number": 1}, "Si(OSiH3)3(cyclo[CHCHCHCHCH])": {"spin": "singlet", "reacting_bonds": ["Si–C 1.87 Å, order 0.98"], "charges_e": ["Si +0.56"], "dipole_D": 0.71, "symmetry_number": 1}}, "reaction_enthalpy_at_298_K_kJ_mol": {"ωB97M-V": 363.0, "PW6B95-D3(BJ)": 367.9, "PBE0-D3(BJ)": 360.3, "r²SCAN-D4": 356.5, "range": "11.4 kJ/mol, 3% of their mean size", "signs": "agree"}, "of_which_zero_point_kJ_mol": -10.2, "reaction_entropy_at_298_K_J_mol_K": 48.8, "ωB97M-V_reaction_free_energy_at_1_bar_kJ_mol": {"100 °C": 345.1, "200 °C": 340.5, "300 °C": 335.9, "400 °C": 331.3}, "paths": [{"whole_spin": "singlet", "tries": 248, "path": "The lowest found. A lower one may exist.", "stages": [{"saddle_between": "the reactants' complex and the products' complex, by descents on the potential, whose saddle is like this one", "imaginary_mode_cm-1": "405i", "enthalpy_over_the_free_reactants_at_298_K_kJ_mol": {"ωB97M-V": 324.5, "PW6B95-D3(BJ)": 326.3, "PBE0-D3(BJ)": 324.3, "r²SCAN-D4": 320.9, "range": "5.4 kJ/mol, 2% of their mean size", "signs": "agree"}, "of_which_zero_point_kJ_mol": 3.6, "entropy_at_298_K_J_mol_K": -212.2, "parting": ["Ru–C 2.24 Å, order 0.53; summed over that group's 5 donor atoms, 1.04", "Si–C 2.24 Å, order 0.58"], "forming": ["Ru–C 2.28 Å, order 0.56", "Si–C 1.90 Å, order 1.00"], "other_bonds_between_the_two": ["Ru–Si 2.93 Å, order 0.13", "Ru–O 2.15 Å, order 0.21"], "charge_on_the_first_reactants_atoms_e": 0.28, "structure_Å": "Ru 0.00 0.00 0.00; C 2.70 1.15 1.04; H 3.26 2.07 1.26; C 1.88 1.19 -0.23; H 1.53 2.12 -0.67; C 2.10 0.00 -0.94; H 1.88 -0.14 -2.00; C 3.14 -0.77 -0.24; H 3.52 -1.74 -0.57; C 3.55 -0.09 0.85; H 4.28 -0.42 1.58; C -2.11 -0.45 -0.16; H -2.85 -0.28 0.63; C -1.39 -1.66 -0.38; H -1.44 -2.55 0.24; C -0.53 -1.48 -1.51; H 0.13 -2.24 -1.93; C -0.74 -0.14 -2.00; H -0.26 0.31 -2.87; C -1.71 0.49 -1.18; H -2.10 1.50 -1.31; C -0.23 1.74 1.44; H -0.98 1.66 2.24; H -0.80 1.98 0.53; H 0.35 2.67 1.56; Si 1.49 0.70 2.43; O 2.53 -0.24 3.44; Si 2.83 -0.05 5.03; H 3.55 1.21 5.33; H 3.69 -1.19 5.45; H 1.59 -0.10 5.86; O 0.75 -0.73 1.89; Si 1.19 -2.25 2.40; H 0.86 -2.42 3.84; H 2.58 -2.64 2.12; H 0.30 -3.16 1.63; O 1.15 1.74 3.67; Si 0.13 2.72 4.47; H -1.19 2.07 4.68; H 0.74 3.03 5.79; H -0.08 4.00 3.73"}], "lowest_complexes_found": [{"what": "the products' complex", "enthalpy_over_the_free_reactants_at_298_K_kJ_mol": {"ωB97M-V": 206.0, "PW6B95-D3(BJ)": 207.5, "PBE0-D3(BJ)": 194.1, "r²SCAN-D4": 184.0, "range": "23.5 kJ/mol, 12% of their mean size", "signs": "agree"}, "entropy_at_298_K_J_mol_K": -185.3, "parting": ["Ru–C 2.10 Å, order 0.56; summed over that group's 5 donor atoms, 2.51", "Si–C 3.16 Å, order 0.04"], "forming": ["Ru–C 2.14 Å, order 0.86", "Si–C 1.86 Å, order 1.07"], "charge_on_the_first_reactants_atoms_e": 0.16}]}], "rates": {"°C": [100, 200, 300, 400], "log10_rate_constant_cm3_per_molecule_and_s": {"ωB97M-V": [-62.9, -53.0, -46.5, -41.9], "PW6B95-D3(BJ)": [-63.1, -53.2, -46.7, -42.0], "PBE0-D3(BJ)": [-62.8, -53.0, -46.5, -41.9], "r²SCAN-D4": [-62.3, -52.6, -46.2, -41.6], "range": [0.8, 0.6, 0.5, 0.4]}, "ωB97M-V_log10_chance_per_collision": [-53.2, -43.4, -36.9, -32.4], "ωB97M-V_limited_at_300_°C_by": "a saddle", "ωB97M-V_tunnelling_factor_at_the_highest_saddle": [1.0, 1.0, 1.0, 1.0]}, "doubts": ["Some of these results are doubtful; see the notes after them."], "notes_on_the_results": {"doubts": ["The highest saddle is also held by another of the model's groups (Ru–O 2.15 Å, order 0.21). Unless that is a neighbouring group of the site itself, a surface may not offer it, so the saddle may lie too low.", "On the potential the singlet saddle's descent towards the reactants stops in a strained form, about 286 kJ/mol over them. The way between the two wasn't sought, so the barrier may be higher."]}, "run_times": ["search over shapes, conformers and spins, with the learned potential OrbMol-v2, 3 runs (15 to 21 atoms): 71 to 160 s each on 4 vCPUs (AMD EPYC).", "ωB97X-D3(BJ) relaxations and vibrations, and single points in four functionals, in PySCF, 2 runs (15 to 21 atoms): 818 to 1,878 s each on 8 vCPUs (AMD EPYC).", "ωB97X-D3(BJ) relaxations and vibrations, and single points in four functionals, in PySCF, 2 runs (20 to 26 atoms): 697 to 2,479 s each on 16 vCPUs (AMD EPYC).", "search over shapes, conformers and spins, with the learned potential OrbMol-v2 (26 atoms): 172 s on 16 vCPUs (AMD EPYC).", "search for a reaction's path, with the learned potential OrbMol-v2, 2 runs (41 atoms): 5,217 to 6,039 s each on 16 vCPUs (AMD EPYC).", "ωB97X-D3(BJ) saddle search and vibrations, and single points in four functionals, in PySCF (41 atoms): 10,204 s on 32 vCPUs (AMD EPYC).", "ωB97X-D3(BJ) relaxation of a complex, its vibrations, and single points in four functionals, in PySCF (41 atoms): 13,319 s on 32 vCPUs (AMD EPYC)."]}